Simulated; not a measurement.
{"formula": "CaAg4Sb2", "space_group": "R-3m", "property": "Bader charges", "method": {"name": "r²SCAN, with Bader's analysis of the density", "program": "our DFT code", "known_error": "In our tests on over 100 crystals, our DFT code's and VASP's mean charges of an element differed by 0.01 e in the median, and by about 0.3 e at most, in perchlorates, where our DFT code's match a calculation with all the electrons."}, "notes": ["Sites are numbered by element in the order of the structure's list, and are given only where an element's atoms differ by 0.05 e or more.", "A Bader charge is not an oxidation state: in a salt it's usually smaller, and in an alloy it also counts how the atoms share the space.", "Our own script averages the atoms' charges, and gives any maximum of the density on a bond between two like atoms of a non-metal or metalloid to those atoms.", "Electrons between the atoms, as in an electride, count as an atom's unless the density has a maximum there.", "The values leave out spin–orbit coupling."], "structure": {"cell": {"a": 4.72, "c": 24.356}, "sites": [["Ca", "3a", 0, 0, 0], ["Ag", "6c", 0, 0, 0.1429], ["Ag", "6c", 0, 0, 0.4342], ["Sb", "6c", 0, 0, 0.2596]], "relaxed_in": "r²SCAN", "starting_structure": "a guess, made by putting other elements into another crystal's structure, and relaxing or resizing it with learned potentials"}, "values": {"mean_charges_e": {"Ca": 1.42, "Ag": -0.03, "Sb": -0.64}, "charges_of_unlike_sites_e": {"Ag1": 0.02, "Ag2": -0.09}, "mean_basin_volumes_Å3": {"Ca": 15.0, "Ag": 19.6, "Sb": 31.6}}, "ground_state": {"method": "r²SCAN", "program": "our DFT code", "energy_above_hull_meV_per_atom": 22, "magnetic_order": "none"}, "run_times": {"this_property": ["Our DFT code, r²SCAN single point with Bader charges (7 atoms, 578 k-points): 20 s on 4 vCPUs (AMD EPYC)."]}}